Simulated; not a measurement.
{"material": "Pm-3m NiAl(111) on Pa-3 SrN₂O₆(111)", "family": "metals on semiconductors and insulators", "design": {"substrate": "SrN2O6", "film": "NiAl", "fit": 1}, "method": "One abrupt interface between two stoichiometric slabs in vacuum, at 0 K, with the film strained to the substrate. Indices are on the axes of each space group's standard setting. Each crystal was relaxed beforehand in r²SCAN+rVV10 in VASP. The learned potential PET-MAD ranked its faces and endings, and with D3 chose the arrangement, and but for magnetic metals and some other magnets set the film's thinning and inner displacements and each slab's far face, which DFT holds as they are. r²SCAN+rVV10 in our DFT code (PAW, 480 eV, dipole correction) relaxed up to 6 Å on each side of the interface, and the same atoms of each slab alone, for up to three pairs of endings. The values are those of the pair with the highest work of separation less the cost of its two cuts, which is the potential's less what the bare slabs gain in DFT. Band edges are those of the unstrained bulk crystals in HSE06, plus any spin–orbit shift from r²SCAN in VASP, lined up by the atoms' potentials in each slab's middle, and followed to the interface along any field there.", "check_against_measurements": {"summary": "The barriers were compared with published measurements on 249 pairs, whatever face was measured and with a pair's two barriers related by its measured gap, and were 0.45 eV off for electrons and 0.53 for holes (root mean square), with the largest misses on wide gaps. Their differences between two substrates under one metal beat predicting none, though for electrons only narrowly without the gaps of over 5 eV, but those between two metals on one substrate didn't: they were 0.44 eV off against 0.38, though 70% of those measured at 0.2 eV or more had the right sign. The works were compared with those of 62 pairs, mostly from liquid drops on ceramics or glass and then raised by 28% (the median by which the solid metals' calculated surface energies exceed their liquids' measured surface tensions), and were 0.76 J/m² too high on average, most of all on nitrides, SiC and diamond, and their differences were worse than predicting none (1.04 against 0.54 J/m²). The dipole is unchecked. Where two metals' barriers were calculated to differ by 0.65 eV or more, the measured difference was typically a third of that, so a ranking of metals is the calculation's, and may not hold in real contacts. The 25 electron barriers that were calculated at 0.6 eV or less, with 1.5 eV or more for holes, were 0.5 eV too low on average. About a fifth of the library was added after this comparison: most of its magnets, ordered alloys and semimetals, every crystal of over 24 atoms, and those with Pr, Nd or a noble gas. Eleven electron barriers with those metals, seven of them Cr's, were then 0.77 eV off, or 0.43 without Cr on BN, which was 2.2 eV too low. Three more were stopped unfinished.", "properties": {"electron barrier": {"bar": "missed, with an error in a change of substrate of 0.63 eV, against a bar of 0.40 and 1.31 for predicting no change", "least_change_taken_as_resolved": "0.65 eV"}, "hole barrier": {"bar": "missed, with an error in a change of substrate of 0.80 eV, against a bar of 0.40 and 1.71 for predicting no change", "least_change_taken_as_resolved": "0.8 eV"}}, "failed": {"a barrier's change between two metals on one substrate": "an error of 0.44 eV, against a bar of 0.40 and 0.38 for predicting no change", "work of separation": "an error in a change of 1.04 J/m², against a bar of 0.45 and 0.54 for predicting no change"}}, "known_limit": "Against measurements of liquid metals on crystals with a gap, this method's works of separation did worse than predicting no change. They are those of ideal, clean faces, and can be many times the measured ones, above all on diamond, SiC and nitrides.", "warnings": ["Only those faces of SrN₂O₆ that have small cells were tried, so it may have one of lower energy.", "Nothing tests how far the two crystals would react in time, or whether this interface could be grown. Other faces, endings or oxygen contents can give very different values."], "caution": "Some of these results are doubtful; see the notes after them.", "substrate": {"formula": "SrN2O6", "space_group": "Pa-3", "lattice_lengths_A": [7.684, 7.684, 7.684], "face": "(111)", "cells_in_the_ending": 1, "outer_planes_before_relaxing": "O₆, N₃ at 0.6 Å, NO₆ at 1.9 Å, Sr₄NO₃ at 2.2 Å", "on_the_relaxed_bare_face": "each element's outermost atom lies at a depth of 0.0 Å for O, 0.6 Å for N and 2.0 Å for Sr", "hse06_gap_eV": 5.78, "r2scan_rvv10_gap_without_spin_orbit_coupling_eV": 4.31, "spin_orbit_coupling_included": true, "bare_ionisation_energy_eV": 9.9, "bare_electron_affinity_eV": 4.12}, "film": {"formula": "NiAl", "space_group": "Pm-3m", "lattice_lengths_A": [2.857, 2.857, 2.857], "face": "(111)", "cells_in_the_ending": 1, "outer_planes_before_relaxing": "Ni, Al at 0.8 Å, Ni at 1.6 Å, Al at 2.5 Å", "on_the_relaxed_bare_face": "each element's outermost atom lies at a depth of 0.0 Å for Ni and 0.5 Å for Al", "note": "The lattice lengths are the unstrained crystal's, and the bare levels the strained film's.", "bare_work_function_eV": 4.42}, "fit": "7 cells of NiAl(111) on 1 of SrN₂O₆(111), with [12-3] along [10-1], in 102.3 Å² and 278 atoms; the film is strained by +1.7% and +1.7% in the plane and −0.4% along its normal", "values": {"electron_barrier_eV": 1.51, "hole_barrier_eV": 4.27, "work_of_separation_J_per_m2": 1.1, "shortest_distance_across_A": 1.77, "interface_dipole_eV": -1.21}, "standard_errors": {}, "definitions": {"electron_barrier_eV": "The substrate's conduction edge less the Fermi level.", "hole_barrier_eV": "The Fermi level less the substrate's valence edge.", "work_of_separation_J_per_m2": "The energy to part the interface into two relaxed slabs, with the film still strained.", "shortest_distance_across_A": "The shortest distance between an atom of the substrate and one of the film.", "interface_dipole_eV": "How far joining raises the film's levels against the substrate's, from where a common vacuum level puts them."}, "search": ["the learned potential PET-MAD, with D3's dispersion, relaxed 64 placings of 2 pairs of endings, and has a work of separation of 0.72 J/m² for this one", "SrN₂O₆ ends, before relaxing and in one cell of its face, in O₆, N₃ at 0.6 Å, NO₆ at 1.9 Å, Sr₄NO₃ at 2.2 Å", "NiAl ends, before relaxing and in one cell of its face, in Ni, Al at 0.8 Å, Ni at 1.6 Å, Al at 2.5 Å"], "other_endings": ["in the same DFT with NiAl ending in Al, Ni at 0.8 Å, Al at 1.6 Å, Ni at 2.5 Å, which ranks 0.57 J/m² behind: electron barrier 0.68 eV, hole barrier 5.10 eV, dipole −0.54 eV and work of separation 0.54 J/m², with a bare work function of 4.26 eV for NiAl and Al–O nearest across (its joined cell's furthest atom, of O, moved 0.42 Å; less sure, for an unsettled relaxation)"], "bonding": "shortest distance across 1.77 Å (Al–O, the film's atom first); contacts within 1.17 times their covalent radii and 0.7 Å of both atoms' shortest: Al–O 2.9 per nm² at 1.77–2.05 Å, Ni–O 6.8 per nm² at 1.82–2.10 Å", "structure": {"cell_A": [[10.867, 0.0, 0.0], [-5.433, 9.411, 0.0], [0.0, 0.0, 48.0]], "symbols": "O O O O O O N N N O O O N O O O Sr Sr Sr Sr O O O N O O O N N N O O O O O O O O O O O O N N N O O O N O O O Sr Sr Sr Sr O O O N O O O N N N O O O O O O O O O O O O N N N O O O N O O O Sr Sr Sr Sr O O O N O O O N N N O O O O O O O O O O O O N N N O O O N O O O Sr Sr Sr Sr O O O N O O O N N N O O O O O O O O O O O O N N N O O O N O O O Sr Sr Sr Sr O O O N O O O N N N O O O O O O Al Ni Al Ni Al Ni Al Ni Al Ni Al Ni Al Ni Al Ni Al Ni Al Ni Al Ni Al Ni Al Ni Al Ni Al Ni Al Ni Al Ni Al Ni Al Ni Al Ni Al Ni Al Ni Al Ni Al Ni Al Ni Al Ni Al Ni Al Ni Al Ni Al Ni Al Ni Al Ni Al Ni Al Ni Al Ni Al Ni Al Ni Al Ni Al Ni Al Ni Al Ni Al Ni Al Ni Al Ni Al Ni Al Ni Al Ni Al Ni Al Ni", "substrate_atoms": 180, "positions_from_the_learned_potential_A": [[3.96, 6.55, 7.03], [3.21, 0.15, 7.02], [9.08, 2.73, 7.02], [-1.39, 7.55, 6.99], [-0.44, 4.44, 6.98], [1.8, 6.83, 6.98], [-1.68, 8.59, 7.58], [-1.19, 3.68, 7.58], [2.84, 6.57, 7.59], [-1.38, 3.85, 8.83], [2.78, 6.3, 8.83], [-1.42, 8.68, 8.83], [10.86, 0.0, 8.82], [-4.43, 8.67, 8.84], [0.13, 1.24, 8.81], [4.28, 8.91, 8.83], [0.0, 6.27, 8.9], [5.36, 6.28, 9.16], [2.75, 1.5, 9.15], [8.18, 1.63, 9.16], [4.31, 3.71, 8.78], [5.48, 1.89, 8.8], [6.48, 3.81, 8.82], [5.42, 3.14, 8.79], [1.39, 8.74, 9.36], [-2.85, 6.25, 9.36], [1.44, 3.83, 9.36], [1.74, 4.09, 10.54], [1.01, 8.87, 10.54], [-2.76, 5.86, 10.54], [1.28, 5.1, 11.1], [0.36, 7.96, 11.1], [-1.65, 5.76, 11.09], [7.06, 5.58, 11.18], [2.52, 3.33, 11.17], [6.73, 0.51, 11.17], [3.8, 0.62, 11.4], [8.44, 2.99, 11.41], [4.06, 5.81, 11.41], [9.59, 1.15, 11.44], [5.08, 7.73, 11.44], [1.64, 0.55, 11.43], [9.18, 2.18, 12.01], [4.39, 6.86, 12.01], [2.73, 0.37, 12.01], [4.02, 7.03, 13.19], [-2.67, 9.38, 13.19], [-1.35, 2.41, 13.19], [5.43, 3.14, 13.39], [6.5, 2.47, 13.39], [5.48, 4.4, 13.39], [4.32, 2.55, 13.39], [-0.0, 0.0, 13.53], [5.43, 0.0, 13.53], [-2.72, 4.71, 13.53], [2.72, 4.71, 13.53], [-1.07, 6.95, 13.68], [-0.05, 5.02, 13.68], [1.11, 6.86, 13.68], [0.0, 6.27, 13.68], [1.41, 2.38, 13.87], [8.1, 0.03, 13.87], [6.79, 7.0, 13.87], [-3.74, 7.25, 15.06], [1.03, 2.54, 15.06], [2.72, 9.03, 15.06], [-4.13, 8.31, 15.61], [0.3, 1.68, 15.61], [3.83, 8.83, 15.61], [1.65, 8.8, 15.69], [-3.02, 6.44, 15.69], [1.36, 3.58, 15.69], [-1.65, 3.75, 15.81], [3.02, 6.11, 15.81], [-1.36, 8.97, 15.81], [4.13, 4.23, 15.89], [5.13, 1.46, 15.89], [7.04, 3.72, 15.89], [3.74, 5.3, 16.44], [4.41, 0.59, 16.44], [8.15, 3.52, 16.44], [4.02, 0.76, 17.63], [8.2, 3.1, 17.63], [4.08, 5.55, 17.63], [0.0, 6.27, 17.82], [1.07, 5.6, 17.82], [0.05, 7.53, 17.82], [-1.11, 5.69, 17.82], [5.43, 3.14, 17.97], [0.0, 3.14, 17.97], [2.72, 7.84, 17.97], [-2.72, 7.84, 17.97], [9.8, 0.67, 18.12], [5.39, 8.15, 18.12], [1.11, 0.59, 18.12], [-0.0, 0.0, 18.12], [6.85, 5.51, 18.31], [2.67, 3.17, 18.31], [6.79, 0.72, 18.31], [7.12, 0.98, 19.5], [6.46, 5.68, 19.5], [2.72, 2.75, 19.5], [6.74, 2.04, 20.05], [5.73, 4.82, 20.05], [3.83, 2.56, 20.05], [1.65, 2.53, 20.13], [7.85, 0.17, 20.13], [6.8, 6.72, 20.13], [3.78, 6.88, 20.25], [-2.42, 9.25, 20.25], [-1.36, 2.69, 20.25], [-1.3, 7.37, 20.32], [-0.3, 4.6, 20.32], [1.6, 6.85, 20.32], [-1.69, 8.43, 20.88], [-1.03, 3.73, 20.88], [2.72, 6.66, 20.88], [-1.41, 3.9, 22.06], [2.76, 6.24, 22.06], [-1.35, 8.69, 22.06], [-0.0, 0.0, 22.26], [-4.37, 8.74, 22.26], [0.05, 1.26, 22.26], [4.32, 8.82, 22.26], [0.0, 6.27, 22.41], [5.43, 6.27, 22.41], [2.72, 1.57, 22.41], [8.15, 1.57, 22.41], [4.37, 3.81, 22.55], [5.39, 1.88, 22.55], [6.55, 3.72, 22.55], [5.43, 3.14, 22.55], [1.41, 8.65, 22.75], [-2.76, 6.31, 22.75], [1.35, 3.86, 22.75], [1.67, 4.07, 23.92], [1.09, 8.81, 23.93], [-2.74, 5.94, 23.93], [1.26, 5.1, 24.53], [0.4, 7.95, 24.54], [-1.65, 5.78, 24.53], [7.05, 5.73, 24.55], [2.39, 3.25, 24.55], [6.88, 0.44, 24.56], [3.84, 0.75, 24.81], [8.29, 2.94, 24.81], [4.17, 5.74, 24.8], [9.6, 1.22, 24.86], [5.03, 7.73, 24.86], [1.69, 0.51, 24.85], [9.11, 2.22, 25.42], [4.4, 6.81, 25.41], [2.79, 0.43, 25.41], [3.99, 6.96, 26.59], [-2.57, 9.41, 26.59], [-1.41, 2.51, 26.59], [5.44, 3.14, 27.29], [6.54, 2.55, 27.3], [5.4, 4.4, 27.28], [4.37, 2.48, 27.27], [0.01, 0.01, 26.82], [5.52, 0.04, 26.71], [8.09, 4.77, 26.71], [2.71, 4.64, 26.7], [-0.96, 7.09, 27.26], [-0.21, 5.06, 27.26], [1.18, 6.72, 27.26], [0.0, 6.29, 27.27], [1.42, 2.35, 27.23], [8.14, 0.08, 27.26], [6.76, 7.03, 27.26], [-3.66, 7.22, 28.41], [1.06, 2.65, 28.39], [2.65, 9.0, 28.41], [-3.74, 8.37, 28.93], [0.1, 2.0, 28.92], [3.7, 8.52, 28.92], [1.54, 9.02, 29.05], [-3.12, 6.24, 29.03], [1.66, 3.59, 29.01], [3.9, 1.38, 41.02], [6.23, 0.93, 40.24], [-0.76, 8.55, 39.56], [3.9, 1.38, 38.61], [6.23, 0.93, 37.83], [-0.76, 8.55, 37.03], [3.9, 1.38, 36.18], [6.22, 0.93, 35.38], [-0.76, 8.55, 34.54], [3.91, 1.38, 33.74], [6.22, 0.94, 32.94], [-0.75, 8.53, 32.04], [3.9, 1.32, 31.19], [6.27, 0.97, 30.67], [0.8, 4.07, 41.02], [3.13, 3.62, 40.24], [1.57, 1.82, 39.56], [0.8, 4.06, 38.61], [3.13, 3.62, 37.83], [1.57, 1.82, 37.03], [0.8, 4.06, 36.18], [3.13, 3.62, 35.38], [1.58, 1.82, 34.56], [0.81, 4.06, 33.75], [3.14, 3.62, 32.94], [1.59, 1.81, 32.1], [0.8, 4.07, 31.25], [3.12, 3.56, 30.67], [0.02, 0.03, 41.02], [-3.08, 8.99, 40.24], [6.23, 7.2, 39.56], [0.02, 0.03, 38.61], [-3.08, 8.99, 37.83], [6.23, 7.2, 37.03], [0.02, 0.03, 36.18], [-3.08, 8.99, 35.39], [6.23, 7.19, 34.56], [0.02, 0.03, 33.79], [-3.08, 8.99, 32.96], [6.21, 7.19, 32.11], [0.02, 0.03, 31.36], [-3.14, 8.95, 30.69], [-2.31, 6.76, 41.02], [0.02, 6.31, 40.24], [-1.53, 4.51, 39.56], [-2.31, 6.75, 38.61], [0.02, 6.31, 37.83], [-1.53, 4.51, 37.03], [-2.31, 6.75, 36.18], [0.02, 6.3, 35.4], [-1.53, 4.51, 34.54], [-2.32, 6.74, 33.75], [0.02, 6.31, 33.01], [-1.53, 4.52, 32.04], [-2.31, 6.74, 31.25], [0.02, 6.3, 30.78], [7.78, 2.72, 41.02], [-0.75, 2.27, 40.24], [8.56, 0.48, 39.56], [7.78, 2.72, 38.61], [-0.75, 2.27, 37.83], [8.56, 0.48, 37.03], [7.78, 2.72, 36.18], [-0.75, 2.27, 35.39], [8.55, 0.49, 34.55], [7.78, 2.72, 33.75], [-0.76, 2.28, 32.96], [8.55, 0.5, 32.1], [7.83, 2.75, 31.19], [-0.69, 2.24, 30.69], [1.57, 8.1, 41.02], [3.9, 7.65, 40.24], [2.35, 5.86, 39.56], [1.57, 8.1, 38.61], [3.9, 7.65, 37.83], [2.35, 5.86, 37.03], [1.57, 8.1, 36.18], [3.9, 7.65, 35.39], [2.35, 5.86, 34.54], [1.57, 8.11, 33.75], [3.89, 7.65, 32.96], [2.33, 5.86, 32.04], [1.56, 8.1, 31.23], [3.9, 7.71, 30.69], [4.68, 5.41, 41.02], [7.01, 4.96, 40.24], [5.45, 3.17, 39.56], [4.68, 5.41, 38.61], [7.01, 4.96, 37.83], [5.45, 3.17, 37.03], [4.68, 5.41, 36.18], [7.01, 4.95, 35.38], [5.45, 3.17, 34.52], [4.68, 5.4, 33.75], [7.0, 4.95, 32.94], [5.45, 3.17, 31.97], [4.63, 5.43, 31.19], [6.95, 4.97, 30.67]], "relaxed_positions_A": [[3.96, 6.55, 7.03], [3.21, 0.15, 7.02], [9.08, 2.73, 7.02], [-1.39, 7.55, 6.99], [-0.44, 4.44, 6.98], [1.8, 6.83, 6.98], [-1.68, 8.59, 7.58], [-1.19, 3.68, 7.58], [2.84, 6.57, 7.59], [-1.38, 3.85, 8.83], [2.78, 6.3, 8.83], [-1.42, 8.68, 8.83], [10.86, 0.0, 8.82], [-4.43, 8.67, 8.84], [0.13, 1.24, 8.81], [4.28, 8.91, 8.83], [0.0, 6.27, 8.9], [5.36, 6.28, 9.16], [2.75, 1.5, 9.15], [8.18, 1.63, 9.16], [4.31, 3.71, 8.78], [5.48, 1.89, 8.8], [6.48, 3.81, 8.82], [5.42, 3.14, 8.79], [1.39, 8.74, 9.36], [-2.85, 6.25, 9.36], [1.44, 3.83, 9.36], [1.74, 4.09, 10.54], [1.01, 8.87, 10.54], [-2.76, 5.86, 10.54], [1.28, 5.1, 11.1], [0.36, 7.96, 11.1], [-1.65, 5.76, 11.09], [7.06, 5.58, 11.18], [2.52, 3.33, 11.17], [6.73, 0.51, 11.17], [3.8, 0.62, 11.4], [8.44, 2.99, 11.41], [4.06, 5.81, 11.41], [9.59, 1.15, 11.44], [5.08, 7.73, 11.44], [1.64, 0.55, 11.43], [9.18, 2.18, 12.01], [4.39, 6.86, 12.01], [2.73, 0.37, 12.01], [4.02, 7.03, 13.19], [-2.67, 9.38, 13.19], [-1.35, 2.41, 13.19], [5.43, 3.14, 13.39], [6.5, 2.47, 13.39], [5.48, 4.4, 13.39], [4.32, 2.55, 13.39], [0.0, 0.0, 13.53], [5.43, 0.0, 13.53], [-2.72, 4.71, 13.53], [2.72, 4.71, 13.53], [-1.07, 6.95, 13.68], [-0.05, 5.02, 13.68], [1.11, 6.86, 13.68], [0.0, 6.27, 13.68], [1.41, 2.38, 13.87], [8.1, 0.03, 13.87], [6.79, 7.0, 13.87], [-3.74, 7.25, 15.06], [1.03, 2.54, 15.06], [2.72, 9.03, 15.06], [-4.13, 8.31, 15.61], [0.3, 1.68, 15.61], [3.83, 8.83, 15.61], [1.65, 8.8, 15.69], [-3.02, 6.44, 15.69], [1.36, 3.58, 15.69], [-1.65, 3.75, 15.81], [3.02, 6.11, 15.81], [-1.36, 8.97, 15.81], [4.13, 4.23, 15.89], [5.13, 1.46, 15.89], [7.04, 3.72, 15.89], [3.74, 5.3, 16.44], [4.41, 0.59, 16.44], [8.15, 3.52, 16.44], [4.02, 0.76, 17.63], [8.2, 3.1, 17.63], [4.08, 5.55, 17.63], [0.0, 6.27, 17.82], [1.07, 5.6, 17.82], [0.05, 7.53, 17.82], [-1.11, 5.69, 17.82], [5.43, 3.14, 17.97], [0.0, 3.14, 17.97], [2.72, 7.84, 17.97], [-2.72, 7.84, 17.97], [9.8, 0.67, 18.12], [5.39, 8.15, 18.12], [1.11, 0.59, 18.12], [0.0, 0.0, 18.12], [6.85, 5.51, 18.31], [2.67, 3.17, 18.31], [6.79, 0.72, 18.31], [7.12, 0.98, 19.5], [6.46, 5.68, 19.5], [2.72, 2.75, 19.5], [6.74, 2.04, 20.05], [5.73, 4.82, 20.05], [3.83, 2.56, 20.05], [1.65, 2.53, 20.13], [7.85, 0.17, 20.13], [6.8, 6.72, 20.13], [3.78, 6.88, 20.25], [-2.42, 9.25, 20.25], [-1.36, 2.69, 20.25], [-1.3, 7.37, 20.32], [-0.3, 4.6, 20.32], [1.6, 6.85, 20.32], [-1.69, 8.43, 20.88], [-1.03, 3.73, 20.88], [2.72, 6.66, 20.88], [-1.41, 3.9, 22.06], [2.76, 6.24, 22.06], [-1.35, 8.69, 22.06], [0.0, 0.0, 22.26], [-4.37, 8.74, 22.26], [0.05, 1.26, 22.26], [4.32, 8.82, 22.26], [0.0, 6.27, 22.41], [5.43, 6.27, 22.41], [2.72, 1.57, 22.41], [8.15, 1.57, 22.41], [4.37, 3.81, 22.55], [5.39, 1.88, 22.55], [6.55, 3.72, 22.55], [5.43, 3.14, 22.55], [1.41, 8.65, 22.75], [-2.76, 6.31, 22.75], [1.35, 3.86, 22.75], [1.66, 4.06, 23.95], [1.05, 8.82, 23.94], [-2.72, 5.89, 23.92], [1.32, 5.13, 24.51], [0.34, 7.95, 24.51], [-1.62, 5.66, 24.48], [7.08, 5.69, 24.56], [2.29, 3.19, 24.58], [6.84, 0.43, 24.56], [3.99, 0.86, 24.75], [8.25, 2.92, 24.71], [4.19, 5.41, 24.7], [9.61, 1.22, 24.66], [4.86, 7.47, 24.73], [1.89, 0.3, 24.66], [9.1, 2.18, 25.28], [4.32, 6.49, 25.31], [3.0, 0.3, 25.26], [3.93, 6.62, 26.48], [-2.33, 9.13, 26.36], [-1.45, 2.4, 26.46], [5.45, 2.93, 27.32], [6.57, 2.35, 27.32], [5.41, 4.18, 27.25], [4.4, 2.27, 27.42], [0.1, -0.21, 26.55], [5.7, -0.22, 27.05], [8.05, 4.66, 26.78], [2.55, 4.37, 27.02], [-1.04, 6.85, 27.09], [-0.17, 4.87, 26.98], [1.11, 6.62, 27.07], [-0.03, 6.11, 27.04], [1.41, 1.93, 27.05], [8.35, -0.17, 26.84], [6.69, 6.9, 27.23], [-3.53, 7.31, 28.24], [0.84, 2.5, 28.01], [2.83, 8.8, 28.01], [-3.62, 8.52, 28.63], [-0.05, 1.79, 28.58], [3.95, 8.42, 28.5], [0.53, 8.58, 29.66], [-2.95, 6.42, 29.02], [1.92, 4.67, 29.41], [3.92, 1.62, 40.7], [6.25, 1.17, 39.91], [-0.74, 8.79, 39.24], [3.91, 1.62, 38.29], [6.24, 1.17, 37.51], [-0.74, 8.79, 36.7], [3.92, 1.62, 35.86], [6.22, 1.16, 35.07], [-0.75, 8.78, 34.23], [3.92, 1.61, 33.43], [6.24, 1.16, 32.63], [-0.85, 8.81, 31.8], [3.81, 1.63, 30.91], [6.07, 1.04, 30.36], [0.81, 4.31, 40.7], [3.14, 3.86, 39.91], [1.59, 2.07, 39.24], [0.81, 4.3, 38.29], [3.14, 3.86, 37.51], [1.59, 2.06, 36.7], [0.81, 4.31, 35.86], [3.16, 3.86, 35.06], [1.59, 2.08, 34.24], [0.84, 4.31, 33.32], [3.16, 3.84, 32.64], [1.57, 2.1, 31.8], [0.74, 4.38, 30.68], [3.3, 3.96, 30.36], [0.03, 0.27, 40.7], [-3.07, 9.24, 39.91], [6.24, 7.44, 39.24], [0.03, 0.27, 38.29], [-3.07, 9.24, 37.51], [6.24, 7.44, 36.7], [0.03, 0.27, 35.86], [-3.08, 9.23, 35.06], [6.25, 7.43, 34.26], [0.02, 0.27, 33.49], [-3.09, 9.26, 32.66], [6.24, 7.44, 31.85], [0.03, 0.31, 31.07], [-3.17, 9.22, 30.37], [-2.29, 7.0, 40.7], [0.04, 6.55, 39.91], [-1.52, 4.75, 39.24], [-2.3, 6.99, 38.29], [0.03, 6.55, 37.51], [-1.52, 4.75, 36.7], [-2.29, 6.99, 35.86], [0.03, 6.53, 35.01], [-1.5, 4.75, 34.19], [-2.3, 6.98, 33.4], [0.06, 6.54, 32.57], [-1.48, 4.78, 31.63], [-2.4, 6.96, 30.91], [-0.12, 6.87, 30.31], [7.8, 2.96, 40.7], [-0.74, 2.51, 39.91], [8.57, 0.72, 39.24], [7.79, 2.96, 38.29], [-0.74, 2.51, 37.51], [8.57, 0.72, 36.7], [7.8, 2.96, 35.86], [-0.74, 2.51, 35.03], [8.55, 0.73, 34.25], [7.79, 2.96, 33.41], [-0.75, 2.54, 32.6], [8.57, 0.72, 31.82], [7.78, 2.86, 30.87], [-0.76, 2.46, 30.29], [1.59, 8.34, 40.7], [3.92, 7.89, 39.91], [2.36, 6.1, 39.24], [1.58, 8.34, 38.29], [3.92, 7.89, 37.51], [2.36, 6.1, 36.7], [1.59, 8.34, 35.86], [3.9, 7.89, 35.06], [2.36, 6.1, 34.24], [1.58, 8.35, 33.39], [3.93, 7.88, 32.65], [2.43, 6.1, 31.81], [1.81, 8.32, 30.9], [4.1, 7.92, 30.34], [4.69, 5.65, 40.7], [7.02, 5.2, 39.91], [5.47, 3.41, 39.24], [4.69, 5.65, 38.29], [7.02, 5.2, 37.51], [5.47, 3.41, 36.7], [4.69, 5.65, 35.86], [7.03, 5.17, 35.04], [5.48, 3.4, 34.21], [4.71, 5.63, 33.44], [7.04, 5.17, 32.61], [5.47, 3.35, 31.66], [4.77, 5.69, 30.96], [6.97, 5.08, 30.33]], "largest_force_eV_per_A": 0.314}, "notes_on_the_results": {"warnings": ["The joined cell has rearranged, moving an atom of O in SrN₂O₆ by 1.3 Å, and another search could end elsewhere.", "The crystals have begun to react or mix, and the values include that. These atoms have lost at least half of their shortest bonds to their own crystal, and are bonded to the other: 2 O of SrN₂O₆ (from N to Al).", "Relaxation hadn't settled in the joined cell (0.31 eV/Å)."]}, "run_times": ["structure search with the learned potential PET-MAD and D3 (278 atoms): 1,496 s on 16 vCPUs (AMD EPYC).", "r²SCAN+rVV10 potentials and edges of a bulk crystal in our DFT code (36 atoms): 6 s on 16 vCPUs (AMD EPYC).", "HSE06 band edges of a bulk crystal in our DFT code (36 atoms): 16 s on 60 vCPUs (AMD EPYC).", "r²SCAN+rVV10 relaxation of a slab in our DFT code, 9 runs (98 to 278 atoms): 61 to 4,080 s each on 16 vCPUs (AMD EPYC, Intel Xeon).", "r²SCAN+rVV10 single point of a slab in our DFT code, 2 runs (278 atoms): 521 to 908 s each on 60 vCPUs (Intel Xeon).", "r²SCAN+rVV10 single point of a slab in our DFT code, 3 runs (98 to 180 atoms): 70 to 406 s each on 16 vCPUs (Intel Xeon)."]}